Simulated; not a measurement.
{"series": "Bi clusters on bare tetragonal W₂N(001), of the β-Mo₂N type", "what_changes": "the number of atoms", "about": "These values are gathered from the members' own records, and the series may have further members that aren't given here. A pair of members is compared in the methods that have both. The methods disagree on it if two put it in opposite orders, each by more than any stated margin, and it's otherwise too close to tell if one is within that margin. Signs are counted likewise. A percentage is null where the mean size is within the margin. Agreement between methods doesn't show that they're right.", "quantities": [{"quantity": "heaped less flat, for the whole cluster (positive if flat is lower), in eV", "methods_and_checks": ["Slab DFT in our DFT code, on the lowest flat and heaped clusters that a search with learned potentials and DFT found. Each semilocal method relaxed those, and any hybrid's or VASP's values are single points. A positive binding is a gain. One that breaks or much stretches a bond of the slab counts as reacted, and is used only where no other was found, or where most clusters react. A cluster is heaped if an atom sits on top of others, or stands over 1.2 Å above one and clearly further from the slab, so an upright one counts. Any other is called flat, and can be tilted, puckered or even three-dimensional. Either may be a saddle. This method missed our own marks against measurements. In r²SCAN+rVV10, dimers' binding on metals had a median error of 47% (0.09 eV; always guessing the measured median gives 34%), too strong in 6 of 14, with the right sign in 10 of 11 changes over 0.1 eV. Lone atoms' binding, nearly all on metals, had a median error of 26% (0.53 eV; always guessing the measured median gives 15%), too strong in 21 of 26, with the right sign in 48 of 62 changes over 0.1 eV. Whether the flat cluster of six is the lower gave the observed wetting in 50 of 59 pairs, and wrongly said 'wets' in 9 and 'does not wet' in 0, while guessing that metals alone are wetted gets 50. No nitride, silica or passivated face was among these. The search can miss a form's lowest cluster, and the slab, its mesh or a sheet's cell can be too small. A search of twice the effort from another seed, on 25 random pairs whose surface mostly stays intact, ended over 0.1 eV lower for 8 of 129 structures and as much higher for 1 (by at most 1.2 eV, or 11% of that one's binding against free atoms). It found 6 forms that the first hadn't, and missed 3. With a denser mesh (and a metal one layer thicker) or a wider sheet, the binding per atom of 12 clusters of four against free atoms moved by at most 0.09 eV (2%). Heaped less flat moved by at most 0.11 eV (10% of its mean size), but for one case whose new search missed the lowest heap, by 2.0 eV."], "members": [{"member": "3 atoms", "note": "Its own record lists doubts.", "PBEsol": 3.5, "r²SCAN+rVV10": 3.51, "RPBE": 2.94}, {"member": "4 atoms", "note": "Its own record lists doubts.", "PBEsol": 3.43}, {"member": "6 atoms", "note": "Its own record lists doubts.", "PBEsol": 2.44, "r²SCAN+rVV10": 2.61, "RPBE": 1.93}], "agreement": {"margin": 0.05, "all methods": {"on_each_member's_sign": {"agree": 2, "disagree": 0}, "on_each_pair's_order": {"agree": 1, "disagree": 0}}, "r²SCAN+rVV10 against PBEsol": {"on_each_member's_sign": {"agree": 2, "disagree": 0}, "on_each_pair's_order": {"agree": 1, "disagree": 0}, "mean_difference": 0.09, "mean_absolute_difference_as_percent_of_the_mean_size": 3.0, "mean_absolute_difference_in_changes_between_members_as_percent_of_their_mean_size": 15.1}, "RPBE against PBEsol": {"on_each_member's_sign": {"agree": 2, "disagree": 0}, "on_each_pair's_order": {"agree": 1, "disagree": 0}, "mean_difference": -0.535, "mean_absolute_difference_as_percent_of_the_mean_size": 18.0, "mean_absolute_difference_in_changes_between_members_as_percent_of_their_mean_size": 4.7}}}, {"quantity": "binding of the last atom, against a lone adatom, in eV", "methods_and_checks": ["Slab DFT in our DFT code, on the lowest flat and heaped clusters that a search with learned potentials and DFT found. Each semilocal method relaxed those, and any hybrid's or VASP's values are single points. A positive binding is a gain. One that breaks or much stretches a bond of the slab counts as reacted, and is used only where no other was found, or where most clusters react. A cluster is heaped if an atom sits on top of others, or stands over 1.2 Å above one and clearly further from the slab, so an upright one counts. Any other is called flat, and can be tilted, puckered or even three-dimensional. Either may be a saddle. This method missed our own marks against measurements. In r²SCAN+rVV10, dimers' binding on metals had a median error of 47% (0.09 eV; always guessing the measured median gives 34%), too strong in 6 of 14, with the right sign in 10 of 11 changes over 0.1 eV. Lone atoms' binding, nearly all on metals, had a median error of 26% (0.53 eV; always guessing the measured median gives 15%), too strong in 21 of 26, with the right sign in 48 of 62 changes over 0.1 eV. Whether the flat cluster of six is the lower gave the observed wetting in 50 of 59 pairs, and wrongly said 'wets' in 9 and 'does not wet' in 0, while guessing that metals alone are wetted gets 50. No nitride, silica or passivated face was among these. The search can miss a form's lowest cluster, and the slab, its mesh or a sheet's cell can be too small. A search of twice the effort from another seed, on 25 random pairs whose surface mostly stays intact, ended over 0.1 eV lower for 8 of 129 structures and as much higher for 1 (by at most 1.2 eV, or 11% of that one's binding against free atoms). It found 6 forms that the first hadn't, and missed 3. With a denser mesh (and a metal one layer thicker) or a wider sheet, the binding per atom of 12 clusters of four against free atoms moved by at most 0.09 eV (2%). Heaped less flat moved by at most 0.11 eV (10% of its mean size), but for one case whose new search missed the lowest heap, by 2.0 eV."], "members": [{"member": "4 atoms", "note": "Its own record lists doubts.", "PBEsol": -0.47}, {"member": "5 atoms", "note": "Its own record lists doubts.", "PBEsol": -0.28}, {"member": "6 atoms", "note": "Its own record lists doubts.", "PBEsol": -0.25, "r²SCAN+rVV10": -0.33, "RPBE": -0.35}]}]}